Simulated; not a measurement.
{"material": "P-1 Mg₂V₂O₇(001) on Fm-3m PbSe(110)", "family": "junctions of semiconductors and insulators", "design": {"substrate": "PbSe", "film": "Mg2V2O7", "fit": 1}, "method": "One abrupt interface between two stoichiometric slabs in vacuum, at 0 K, with the film strained to the substrate. Indices are on the axes of each space group's standard setting. Each crystal was relaxed beforehand in r²SCAN+rVV10 in VASP. The learned potential PET-MAD ranked its faces and endings, and with D3 chose the arrangement, and but for magnetic metals and some other magnets set the film's thinning and inner displacements and each slab's far face, which DFT holds as they are. r²SCAN+rVV10 in our DFT code (PAW, 480 eV, dipole correction) relaxed up to 6 Å on each side of the interface, and the same atoms of each slab alone, for up to three pairs of endings. The values are those of the pair with the highest work of separation less the cost of its two cuts, which is the potential's less what the bare slabs gain in DFT. Band edges are those of the unstrained bulk crystals in HSE06, plus any spin–orbit shift, lined up by the atoms' potentials in each slab's middle, and followed to the interface along any field there. The spin–orbit shifts of PbSe are HSE06's own, on that build. They're how far the whole zone's edges move, against the mean potential, when the coupling is turned on.", "check_against_measurements": {"summary": "The valence offsets were compared with published measurements on 103 pairs, whatever face was measured, and the conduction offsets on 40, many of them derived from measured gaps. They were 0.91 and 0.93 eV off (root mean square). Half of the valence offsets were within 0.38 eV, but 19 missed by over 1 eV, and the worst by 3.9 eV. Sorted afterwards, those with a face that is said to be made neutral by a partly filled plane, or with a warning of a field, did no better than predicting no change, and those with a gap of over 6 eV were about 1.2 eV off. The work and the dipole are unchecked. About a fifth of the library was added after this comparison: most of its magnets, ordered alloys and semimetals, every crystal of over 24 atoms, and those with Pr, Nd or a noble gas.", "properties": {"valence offset": {"bar": "missed, with a mean error in a change of 0.92 eV, against a bar of 0.35 and 1.76 for predicting no change", "least_change_taken_as_resolved": "0.95 eV"}, "conduction offset": {"bar": "missed, with a mean error in a change of 0.70 eV, against a bar of 0.35 and 1.42 for predicting no change", "least_change_taken_as_resolved": "0.95 eV"}}}, "known_limit": "Our DFT code often warns that a k-mesh, which is shifted off Γ, lacks the crystal's symmetry. For 107 bulk crystals with that warning, the HSE06 gaps were within 0.1 eV of VASP's. Its effect on the slabs is untested.", "warnings": ["Nothing tests how far the two crystals would react in time, or whether this interface could be grown. Other faces, endings or oxygen contents can give very different values."], "caution": "Some of these results are doubtful; see the notes after them.", "substrate": {"formula": "PbSe", "space_group": "Fm-3m", "lattice_lengths_A": [6.145, 6.145, 6.145], "face": "(110)", "cells_in_the_ending": 1, "outer_planes_before_relaxing": "PbSe, PbSe at 2.2 Å", "on_the_relaxed_bare_face": "each element's outermost atom lies at a depth of 0.0 Å for Se and 0.0 Å for Pb", "hse06_gap_eV": 0.15, "r2scan_rvv10_gap_without_spin_orbit_coupling_eV": 0.57, "spin_orbit_coupling_included": true, "bare_ionisation_energy_eV": 4.62, "bare_electron_affinity_eV": 4.46}, "film": {"formula": "Mg2V2O7", "space_group": "P-1", "lattice_lengths_A": [4.923, 5.367, 10.513], "face": "(001)", "cells_in_the_ending": 1, "outer_planes_before_relaxing": "O₂, Mg at 0.4 Å, V at 0.9 Å, O₂ at 1.8 Å", "on_the_relaxed_bare_face": "each element's outermost atom lies at a depth of 0.0 Å for O, 0.6 Å for Mg and 0.9 Å for V", "note": "The lattice lengths are the unstrained crystal's, and the bare levels the strained film's.", "hse06_gap_eV": 4.22, "r2scan_rvv10_gap_without_spin_orbit_coupling_eV": 3.02, "spin_orbit_coupling_included": false, "bare_ionisation_energy_eV": 8.34, "bare_electron_affinity_eV": 4.12}, "fit": "4 cells of Mg₂V₂O₇(001) on 4 of PbSe(110), with [010] along [1-1-1], in 106.8 Å² and 264 atoms; the film is strained by +3.7% and −1.5% in the plane and −0.9% along its normal", "values": {"valence_offset_eV": -3.64, "conduction_offset_eV": 0.43, "work_of_separation_J_per_m2": 0.36, "shortest_distance_across_A": 2.62, "interface_dipole_eV": 0.08, "alignment": "straddling (type I), with the lower conduction edge in PbSe and the higher valence edge in PbSe"}, "standard_errors": {"valence_offset_eV": 0.2, "conduction_offset_eV": 0.2, "interface_dipole_eV": 0.2}, "definitions": {"valence_offset_eV": "The film's valence edge less the substrate's.", "conduction_offset_eV": "The film's conduction edge less the substrate's.", "work_of_separation_J_per_m2": "The energy to part the interface into two relaxed slabs, with the film still strained.", "shortest_distance_across_A": "The shortest distance between an atom of the substrate and one of the film.", "interface_dipole_eV": "How far joining raises the film's levels against the substrate's, from where a common vacuum level puts them.", "standard_errors": "Rough allowances for tied endings, a field in a slab, charge in r²SCAN's bands or a semimetal's gap on the k-mesh. They aren't statistical, and leave out the method's own error."}, "search": ["the learned potential PET-MAD, with D3's dispersion, relaxed 32 placings, and has a work of separation of 0.46 J/m² for this one", "PbSe ends, before relaxing and in one cell of its face, in PbSe, PbSe at 2.2 Å", "Mg₂V₂O₇ ends, before relaxing and in one cell of its face, in O₂, Mg at 0.4 Å, V at 0.9 Å, O₂ at 1.8 Å"], "other_endings": [], "bonding": "shortest distance across 2.62 Å (O–Pb, the film's atom first); contacts within 1.17 times their covalent radii and 0.7 Å of both atoms' shortest: Mg–Se 0.9 per nm² at 2.76 Å, V–Pb 0.9 per nm² at 3.35 Å", "structure": {"cell_A": [[8.69, 6.145, 0.0], [-8.69, 6.145, 0.0], [0.0, 0.0, 57.6]], "symbols": "Pb Se Pb Se Pb Se Pb Se Pb Se Pb Se Pb Se Pb Se Pb Se Pb Se Pb Se Pb Se Pb Se Pb Se Pb Se Pb Se Pb Se Pb Se Pb Se Pb Se Pb Se Pb Se Pb Se Pb Se Pb Se Pb Se Pb Se Pb Se Pb Se Pb Se Pb Se Pb Se Pb Se Pb Se Pb Se Pb Se Pb Se Pb Se Pb Se Pb Se Pb Se Pb Se Pb Se Pb Se O O Mg V O O O V Mg O O O O Mg V O O O V Mg O O O O Mg V O O O V Mg O O O O Mg V O O O V Mg O O O O Mg V O O O V Mg O O O O Mg V O O O V Mg O O O O Mg V O O O V Mg O O O O Mg V O O O V Mg O O O O Mg V O O O V Mg O O O O Mg V O O O V Mg O O O O Mg V O O O V Mg O O O O Mg V O O O V Mg O O O O Mg V O O O V Mg O O O O Mg V O O O V Mg O O O O Mg V O O O V Mg O O O O Mg V O O O V Mg O O", "substrate_atoms": 88, "positions_from_the_learned_potential_A": [[-4.34, 6.34, 7.29], [-4.35, 9.13, 7.25], [-2.18, 9.23, 9.19], [-2.17, 6.14, 9.22], [-4.34, 6.17, 11.6], [-4.34, 9.18, 11.6], [-2.17, 9.22, 13.68], [-2.17, 6.14, 13.68], [-4.35, 6.14, 15.86], [4.35, 3.07, 15.86], [-2.17, 9.22, 18.03], [-2.17, 6.14, 18.03], [-4.35, 6.14, 20.2], [4.35, 3.07, 20.2], [-2.17, 9.22, 22.37], [-2.17, 6.14, 22.37], [-4.35, 6.08, 24.58], [4.33, 3.09, 24.38], [-2.24, 9.23, 26.75], [-2.17, 6.15, 26.68], [-4.32, 6.52, 28.82], [4.46, 3.19, 28.82], [0.0, 0.2, 7.29], [-0.0, 2.99, 7.25], [2.17, 3.08, 9.19], [-6.52, 6.14, 9.22], [0.0, 0.03, 11.6], [0.0, 3.04, 11.6], [2.17, 3.07, 13.68], [-6.52, 6.14, 13.68], [0.0, 0.0, 15.86], [-0.0, 3.07, 15.86], [2.17, 3.07, 18.03], [-6.52, 6.14, 18.03], [-0.0, 0.0, 20.2], [-0.0, 3.07, 20.2], [2.17, 3.07, 22.37], [-6.52, 6.14, 22.37], [0.02, 0.1, 24.6], [-0.04, 3.04, 24.53], [2.24, 3.09, 26.88], [-6.58, 6.18, 26.86], [-0.04, 11.74, 29.03], [0.18, 3.06, 28.86], [0.0, 6.34, 7.29], [-0.0, 9.13, 7.25], [2.17, 9.23, 9.19], [2.17, 6.14, 9.22], [0.0, 6.17, 11.6], [0.0, 9.18, 11.6], [2.17, 9.22, 13.68], [2.17, 6.14, 13.68], [0.0, 6.14, 15.86], [0.0, 9.22, 15.86], [2.17, 9.22, 18.03], [2.17, 6.14, 18.03], [-0.0, 6.14, 20.2], [0.0, 9.22, 20.2], [2.17, 9.22, 22.37], [2.17, 6.14, 22.37], [-0.04, 6.21, 24.52], [-0.03, 9.18, 24.37], [2.12, 9.26, 26.69], [2.28, 6.17, 26.8], [0.12, 5.89, 28.7], [-0.04, 9.03, 28.57], [4.35, 6.34, 7.29], [4.34, 9.13, 7.25], [-2.18, 3.08, 9.19], [6.52, 6.14, 9.22], [4.35, 6.17, 11.6], [4.35, 9.18, 11.6], [-2.17, 3.07, 13.68], [6.52, 6.14, 13.68], [4.35, 6.14, 15.86], [4.35, 9.22, 15.86], [-2.17, 3.07, 18.03], [6.52, 6.14, 18.03], [4.35, 6.14, 20.2], [4.35, 9.22, 20.2], [-2.17, 3.07, 22.37], [6.52, 6.14, 22.37], [4.36, 6.11, 24.5], [-4.28, 3.07, 24.46], [-2.09, 3.09, 26.95], [6.57, 6.18, 27.0], [4.33, 6.55, 28.93], [4.06, 9.38, 28.78], [1.83, 4.41, 50.35], [-0.92, 4.97, 50.09], [3.63, 3.68, 49.73], [0.61, 5.06, 49.4], [0.96, 6.64, 48.8], [3.74, 5.05, 48.38], [0.68, 4.29, 47.77], [-0.06, 2.8, 47.08], [0.94, 6.14, 46.62], [1.1, 1.8, 46.3], [2.91, 6.27, 46.16], [3.2, 3.28, 45.32], [0.67, 4.59, 45.16], [-1.33, 4.89, 44.9], [1.88, 3.69, 44.34], [1.21, 2.16, 43.61], [2.38, 4.57, 43.05], [2.9, 7.46, 42.92], [-1.1, 5.86, 42.07], [2.42, 5.96, 41.64], [0.43, 5.87, 41.4], [0.0, 2.36, 41.14], [2.71, 7.66, 40.4], [2.29, 4.15, 40.14], [0.3, 4.06, 39.89], [3.81, 4.16, 39.47], [-0.19, 2.56, 38.62], [0.34, 5.45, 38.49], [1.52, 7.86, 37.92], [0.84, 6.34, 37.2], [-0.3, 2.06, 36.63], [2.03, 5.4, 36.38], [1.68, 2.17, 36.22], [-0.22, 3.71, 35.29], [3.77, 3.56, 35.13], [1.75, 3.91, 35.03], [2.71, 7.19, 34.37], [1.96, 5.63, 33.74], [-1.08, 4.9, 33.05], [1.73, 3.42, 32.31], [2.04, 5.05, 32.04], [1.23, 1.68, 31.62], [3.59, 5.25, 31.4], [0.82, 5.85, 31.13], [6.17, 7.48, 50.35], [3.43, 8.04, 50.09], [-0.72, 0.61, 49.73], [4.96, 8.13, 49.4], [-3.39, 3.57, 48.8], [-0.61, 1.98, 48.38], [5.03, 7.36, 47.77], [4.28, 5.87, 47.08], [-3.4, 3.07, 46.62], [5.44, 4.87, 46.3], [-1.44, 3.2, 46.16], [7.54, 6.35, 45.32], [5.01, 7.67, 45.16], [3.01, 7.96, 44.9], [6.22, 6.76, 44.34], [5.56, 5.23, 43.61], [-1.97, 1.5, 43.05], [-1.45, 4.39, 42.92], [3.25, 8.93, 42.07], [-1.93, 2.88, 41.64], [-3.92, 2.79, 41.4], [4.35, 5.43, 41.14], [-1.63, 4.59, 40.4], [6.64, 7.22, 40.14], [4.65, 7.13, 39.89], [-0.53, 1.09, 39.47], [4.16, 5.63, 38.62], [4.69, 8.52, 38.49], [-2.83, 4.79, 37.92], [-3.51, 3.27, 37.2], [4.05, 5.13, 36.63], [-2.33, 2.33, 36.36], [6.01, 5.22, 36.22], [4.09, 6.82, 35.29], [-0.54, 0.57, 35.21], [6.09, 6.89, 35.01], [-1.61, 4.09, 34.38], [-2.36, 2.59, 33.71], [3.16, 7.97, 33.0], [6.07, 6.21, 32.97], [6.43, 7.72, 32.24], [5.49, 4.69, 31.85], [-0.76, 1.54, 31.49], [5.21, 8.1, 31.15], [-4.69, 5.94, 50.35], [-7.44, 6.51, 50.09], [-2.89, 5.22, 49.73], [-5.91, 6.59, 49.4], [-5.56, 8.18, 48.8], [-2.78, 6.59, 48.38], [-5.83, 5.82, 47.77], [2.11, 10.48, 47.08], [-5.58, 7.67, 46.62], [3.27, 9.48, 46.3], [-3.61, 7.81, 46.16], [-3.32, 4.81, 45.32], [-5.85, 6.13, 45.16], [-7.85, 6.43, 44.9], [-4.64, 5.22, 44.34], [3.38, 9.84, 43.61], [-4.14, 6.11, 43.05], [-3.62, 9.0, 42.92], [1.08, 1.25, 42.07], [-4.1, 7.49, 41.64], [-6.09, 7.4, 41.4], [2.18, 10.04, 41.14], [-3.8, 9.2, 40.4], [-4.23, 5.69, 40.14], [-6.22, 5.6, 39.89], [-2.7, 5.69, 39.47], [1.99, 10.24, 38.62], [-6.18, 6.99, 38.49], [3.69, 3.25, 37.92], [-5.68, 7.87, 37.2], [1.87, 9.74, 36.63], [-4.48, 6.97, 36.35], [-4.84, 3.68, 36.21], [-6.72, 5.3, 35.39], [-2.73, 5.12, 35.18], [-4.75, 5.39, 35.06], [-3.84, 8.61, 34.37], [-4.54, 7.03, 33.73], [-7.42, 6.64, 33.17], [-4.69, 4.71, 32.45], [-4.45, 6.33, 32.08], [3.42, 9.21, 31.5], [-2.94, 6.51, 31.32], [-5.67, 6.91, 31.03], [-0.34, 9.01, 50.35], [-3.09, 9.58, 50.09], [1.46, 8.29, 49.73], [-1.56, 9.66, 49.4], [-1.22, 11.25, 48.8], [1.57, 9.66, 48.38], [-1.49, 8.9, 47.77], [-2.23, 7.41, 47.08], [-1.23, 10.75, 46.62], [-1.07, 6.41, 46.3], [0.73, 10.88, 46.16], [1.03, 7.88, 45.32], [-1.5, 9.2, 45.16], [-3.5, 9.5, 44.9], [-0.3, 8.29, 44.34], [-0.96, 6.77, 43.61], [0.2, 9.18, 43.05], [-7.96, 5.92, 42.92], [5.42, 4.32, 42.07], [0.25, 10.57, 41.64], [-1.75, 10.48, 41.4], [-2.17, 6.97, 41.14], [-8.15, 6.12, 40.4], [0.12, 8.76, 40.14], [-1.87, 8.67, 39.89], [1.64, 8.77, 39.47], [-2.36, 7.17, 38.62], [-1.83, 10.06, 38.49], [8.03, 6.32, 37.92], [-1.34, 10.95, 37.2], [-2.47, 6.67, 36.63], [-0.17, 10.0, 36.37], [-0.49, 6.76, 36.21], [-2.41, 8.32, 35.25], [1.6, 8.22, 35.18], [-0.42, 8.51, 34.95], [-8.04, 5.78, 34.42], [-0.1, 10.43, 33.74], [-3.38, 9.3, 32.95], [-0.5, 8.09, 32.74], [-0.11, 9.66, 32.14], [-1.0, 6.42, 31.91], [1.4, 9.75, 31.43], [-1.31, 10.43, 31.2]], "relaxed_positions_A": [[-4.34, 6.34, 7.29], [-4.35, 9.13, 7.25], [-2.18, 9.23, 9.19], [-2.17, 6.14, 9.22], [-4.34, 6.17, 11.6], [-4.34, 9.18, 11.6], [-2.17, 9.22, 13.68], [-2.17, 6.14, 13.68], [-4.35, 6.14, 15.86], [4.35, 3.07, 15.86], [-2.17, 9.22, 18.03], [-2.17, 6.14, 18.03], [-4.35, 6.14, 20.2], [4.35, 3.07, 20.2], [-2.17, 9.22, 22.37], [-2.17, 6.14, 22.37], [-4.34, 6.06, 24.5], [4.32, 3.1, 24.41], [-2.23, 9.24, 26.76], [-2.17, 6.15, 26.67], [-4.32, 6.48, 28.75], [4.46, 3.18, 28.87], [0.0, 0.2, 7.29], [-0.0, 2.99, 7.25], [2.17, 3.08, 9.19], [-6.52, 6.14, 9.22], [0.0, 0.03, 11.6], [0.0, 3.04, 11.6], [2.17, 3.07, 13.68], [-6.52, 6.14, 13.68], [0.0, 0.0, 15.86], [0.0, 3.07, 15.86], [2.17, 3.07, 18.03], [-6.52, 6.14, 18.03], [0.0, 0.0, 20.2], [0.0, 3.07, 20.2], [2.17, 3.07, 22.37], [-6.52, 6.14, 22.37], [0.02, 0.09, 24.51], [-0.03, 3.07, 24.56], [2.25, 3.08, 26.87], [-6.58, 6.18, 26.84], [-0.0, 11.83, 28.94], [0.17, 3.08, 28.86], [0.0, 6.34, 7.29], [-0.0, 9.13, 7.25], [2.17, 9.23, 9.19], [2.17, 6.14, 9.22], [0.0, 6.17, 11.6], [0.0, 9.18, 11.6], [2.17, 9.22, 13.68], [2.17, 6.14, 13.68], [0.0, 6.14, 15.86], [0.0, 9.22, 15.86], [2.17, 9.22, 18.03], [2.17, 6.14, 18.03], [0.0, 6.14, 20.2], [0.0, 9.22, 20.2], [2.17, 9.22, 22.37], [2.17, 6.14, 22.37], [-0.03, 6.23, 24.47], [-0.03, 9.21, 24.39], [2.12, 9.27, 26.69], [2.27, 6.17, 26.8], [0.09, 5.92, 28.64], [-0.03, 9.06, 28.6], [4.35, 6.34, 7.29], [4.34, 9.13, 7.25], [-2.18, 3.08, 9.19], [6.52, 6.14, 9.22], [4.35, 6.17, 11.6], [4.35, 9.18, 11.6], [-2.17, 3.07, 13.68], [6.52, 6.14, 13.68], [4.35, 6.14, 15.86], [4.35, 9.22, 15.86], [-2.17, 3.07, 18.03], [6.52, 6.14, 18.03], [4.35, 6.14, 20.2], [4.35, 9.22, 20.2], [-2.17, 3.07, 22.37], [6.52, 6.14, 22.37], [4.36, 6.08, 24.44], [-4.28, 3.08, 24.48], [-2.07, 3.08, 26.89], [6.58, 6.19, 26.97], [4.34, 6.52, 28.84], [4.06, 9.39, 28.79], [1.81, 4.39, 50.32], [-0.94, 4.95, 50.06], [3.61, 3.66, 49.7], [0.59, 5.04, 49.37], [0.94, 6.62, 48.77], [3.72, 5.03, 48.35], [0.67, 4.27, 47.74], [-0.08, 2.78, 47.05], [0.92, 6.12, 46.59], [1.08, 1.78, 46.27], [2.89, 6.25, 46.13], [3.18, 3.26, 45.29], [0.65, 4.57, 45.13], [-1.35, 4.87, 44.87], [1.86, 3.67, 44.31], [1.19, 2.14, 43.58], [2.36, 4.55, 43.02], [2.88, 7.44, 42.89], [-1.11, 5.84, 42.04], [2.4, 5.94, 41.61], [0.41, 5.85, 41.37], [-0.01, 2.34, 41.11], [2.7, 7.64, 40.37], [2.27, 4.13, 40.11], [0.28, 4.04, 39.86], [3.8, 4.14, 39.44], [-0.2, 2.54, 38.59], [0.32, 5.43, 38.46], [1.5, 7.84, 37.89], [0.82, 6.32, 37.17], [-0.32, 2.04, 36.6], [2.01, 5.37, 36.36], [1.66, 2.14, 36.19], [-0.22, 3.7, 35.3], [3.76, 3.55, 35.14], [1.75, 3.89, 34.95], [2.72, 7.2, 34.36], [1.97, 5.66, 33.75], [-1.07, 4.93, 33.07], [1.72, 3.4, 32.43], [2.03, 5.02, 32.06], [1.24, 1.69, 31.58], [3.58, 5.22, 31.43], [0.83, 5.82, 31.15], [6.16, 7.46, 50.32], [3.41, 8.03, 50.06], [-0.73, 0.59, 49.7], [4.94, 8.11, 49.37], [-3.41, 3.55, 48.77], [-0.62, 1.96, 48.35], [5.01, 7.34, 47.74], [4.27, 5.85, 47.05], [-3.42, 3.05, 46.59], [5.43, 4.86, 46.27], [-1.46, 3.18, 46.13], [7.53, 6.33, 45.29], [5.0, 7.65, 45.13], [3.0, 7.94, 44.87], [6.21, 6.74, 44.31], [5.54, 5.21, 43.58], [-1.99, 1.48, 43.02], [-1.46, 4.37, 42.89], [3.23, 8.91, 42.04], [-1.94, 2.87, 41.61], [-3.93, 2.77, 41.37], [4.33, 5.41, 41.11], [-1.65, 4.57, 40.37], [6.62, 7.2, 40.11], [4.63, 7.12, 39.86], [-0.55, 1.07, 39.44], [4.14, 5.61, 38.59], [4.67, 8.5, 38.46], [-2.85, 4.77, 37.89], [-3.53, 3.25, 37.17], [4.03, 5.11, 36.6], [-2.35, 2.31, 36.35], [5.99, 5.19, 36.2], [4.09, 6.81, 35.3], [-0.56, 0.54, 35.21], [6.09, 6.87, 34.97], [-1.6, 4.1, 34.37], [-2.33, 2.59, 33.71], [3.19, 8.0, 33.01], [6.05, 6.2, 32.96], [6.44, 7.72, 32.23], [5.5, 4.69, 31.77], [-0.75, 1.5, 31.48], [5.23, 8.13, 31.17], [-4.71, 5.92, 50.32], [-7.45, 6.49, 50.06], [-2.91, 5.2, 49.7], [-5.92, 6.57, 49.37], [-5.58, 8.16, 48.77], [-2.8, 6.57, 48.35], [-5.85, 5.8, 47.74], [2.09, 10.46, 47.05], [-5.59, 7.65, 46.59], [3.26, 9.46, 46.27], [-3.63, 7.79, 46.13], [-3.34, 4.79, 45.29], [-5.87, 6.11, 45.13], [-7.87, 6.41, 44.87], [-4.66, 5.2, 44.31], [3.37, 9.82, 43.58], [-4.16, 6.09, 43.02], [-3.63, 8.98, 42.89], [1.06, 1.23, 42.04], [-4.12, 7.47, 41.61], [-6.11, 7.38, 41.37], [2.16, 10.02, 41.11], [-3.82, 9.18, 40.37], [-4.24, 5.67, 40.11], [-6.23, 5.58, 39.86], [-2.72, 5.68, 39.44], [1.97, 10.22, 38.59], [-6.19, 6.97, 38.46], [3.67, 3.23, 37.89], [-5.7, 7.85, 37.17], [1.86, 9.72, 36.6], [-4.5, 6.94, 36.34], [-4.86, 3.65, 36.19], [-6.72, 5.28, 35.38], [-2.75, 5.09, 35.18], [-4.76, 5.36, 34.98], [-3.82, 8.63, 34.36], [-4.55, 7.08, 33.73], [-7.43, 6.65, 33.18], [-4.7, 4.71, 32.55], [-4.46, 6.32, 32.09], [3.44, 9.24, 31.48], [-2.95, 6.49, 31.35], [-5.68, 6.89, 31.05], [-0.36, 8.99, 50.32], [-3.11, 9.56, 50.06], [1.44, 8.27, 49.7], [-1.58, 9.65, 49.37], [-1.23, 11.23, 48.77], [1.55, 9.64, 48.35], [-1.51, 8.88, 47.74], [-2.25, 7.39, 47.05], [-1.25, 10.73, 46.59], [-1.09, 6.39, 46.27], [0.72, 10.86, 46.13], [1.01, 7.86, 45.29], [-1.52, 9.18, 45.13], [-3.52, 9.48, 44.87], [-0.31, 8.28, 44.31], [-0.98, 6.75, 43.58], [0.19, 9.16, 43.02], [-7.98, 5.9, 42.89], [5.41, 4.31, 42.04], [0.23, 10.55, 41.61], [-1.76, 10.46, 41.37], [-2.19, 6.95, 41.11], [-8.17, 6.11, 40.37], [0.1, 8.74, 40.11], [-1.89, 8.65, 39.86], [1.62, 8.75, 39.44], [-2.38, 7.15, 38.59], [-1.85, 10.04, 38.46], [8.02, 6.3, 37.89], [-1.35, 10.93, 37.17], [-2.49, 6.65, 36.6], [-0.19, 9.98, 36.35], [-0.51, 6.74, 36.19], [-2.41, 8.31, 35.26], [1.59, 8.2, 35.18], [-0.43, 8.5, 34.88], [-8.05, 5.76, 34.41], [-0.1, 10.43, 33.73], [-3.36, 9.34, 32.97], [-0.49, 8.07, 32.74], [-0.1, 9.65, 32.11], [-0.99, 6.42, 31.85], [1.42, 9.76, 31.45], [-1.29, 10.44, 31.2]], "largest_force_eV_per_A": 0.041}, "notes_on_the_results": {"warnings": ["Spin–orbit coupling may close or invert PbSe's gap, so its edges may be out by a few tenths of an eV.", "In r²SCAN's narrower gaps the two crystals' bands overlap, so charge that passes between them may make the offsets too small.", "In the joined cell, through much of the slab of Mg₂V₂O₇, some distances between neighbours have changed by about 0.3 Å beyond any strain, so it may no longer have the structure that is named.", "The comparison with measurements had no search of the whole zone, and took every spin–orbit shift from r²SCAN, so it doesn't test how the edges of PbSe are found here."]}, "run_times": ["structure search with the learned potential PET-MAD and D3 (264 atoms): 597 s on 16 vCPUs (AMD EPYC).", "r²SCAN+rVV10 potentials and edges of a bulk crystal in our DFT code, 2 runs (2 to 22 atoms): 4 to 8 s each on 16 vCPUs (AMD EPYC).", "HSE06 band edges of a bulk crystal in our DFT code, 2 runs (2 to 22 atoms): 6 to 21 s each on 16 vCPUs (AMD EPYC, Intel Xeon).", "r²SCAN+rVV10 relaxation of a slab in our DFT code, 3 runs (88 to 264 atoms): 86 to 1,211 s each on 16 vCPUs (AMD EPYC).", "r²SCAN+rVV10 single point of a slab in our DFT code, 3 runs (88 to 264 atoms): 87 to 530 s each on 16 vCPUs (AMD EPYC, Intel Xeon).", "HSE06 band edges of PbSe, at listed points and over the zone, in our DFT code (2 atoms): 9 s on 16 vCPUs (Intel Xeon).", "HSE06 band edges of PbSe over the zone, without and with spin–orbit coupling, each started from r²SCAN, in our DFT code (2 atoms): 41 s on 16 vCPUs (Intel Xeon).", "HSE06 band edges of Mg₂V₂O₇, at listed points and over the zone, in our DFT code (22 atoms): 26 s on 16 vCPUs (AMD EPYC)."]}